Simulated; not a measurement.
{"formula": "Mg2TaN3", "space_group": "C2/m", "property": "effective masses", "method": {"name": "r²SCAN without spin–orbit coupling or phonons, as the bare bands' conductivity masses, averaged over each edge's carriers at 300 K", "program": "The DFT code and BoltzTraP2 26.3.1", "known_error": "In our tests against HSE06 with spin–orbit coupling, r²SCAN's mean masses were 8% off for the electrons of 12 semiconductors and 13% off for the holes of nine, which were mostly too light."}, "notes": ["A carrier's mass is the harmonic mean over directions.", "The distance to the next band is the least at one k-point, among the states within 0.1 eV of the edge.", "Spin–orbit coupling on its heavy atoms can change the masses markedly.", "Coordinates of k are in the reciprocal axes of the conventional cell.", "The remaining notes are on the crystal's structure and ground state.", "The gap in r²SCAN is typically 20 to 30% too narrow, by our tests."], "structure": {"cell": {"a": 5.35, "b": 9.251, "c": 5.352, "beta": 109.66}, "sites": [["Mg", "2a", 0, 0, 0], ["Mg", "2d", 0, 0.5, 0.5], ["Mg", "4g", 0, 0.3372, 0], ["Ta", "4h", 0, 0.168, 0.5], ["N", "4i", 0.2309, 0, 0.7377], ["N", "8j", 0.2478, 0.1742, 0.2672]], "relaxed_in": "r²SCAN", "starting_structure": "a guess, made by putting other elements into another crystal's structure, and relaxing or resizing it with learned potentials"}, "values": {"electron_mass_mₑ": 0.43, "electron_masses_by_direction_mₑ": {"at 32° from the normal to the bc plane": 0.32, "along b": 0.33, "at 32° from c": 1.3}, "electron_density_of_states_mass_mₑ": 0.5, "effective_density_of_conduction_states_at_300_K_per_cm3": 9e+18, "conduction_bottom_at": "zone-boundary point k = (0, 1, 0)", "distance_to_the_next_conduction_band_eV": 1.25, "hole_mass_mₑ": 0.8, "hole_masses_by_direction_mₑ": {"along b": 0.61, "at 2° from a": 0.62, "at 2° from the normal to the ab plane": 2.0}, "hole_density_of_states_mass_mₑ": 1.3, "effective_density_of_valence_states_at_300_K_per_cm3": 3.5e+19, "valence_top_at": "Γ", "distance_to_the_next_valence_band_eV": 0.0}, "ground_state": {"method": "r²SCAN", "program": "dft", "energy_above_hull_meV_per_atom": 0, "magnetic_order": "none"}, "run_times": {"this_property": ["r²SCAN single point with band energies, 5 runs (12 atoms, 84 k-points): from 5 s (bands at 296 k-points) to 12 s (bands at 320 k-points) on 16 vCPUs, summing to 42 s.", "BoltzTraP2, band interpolation and Boltzmann transport (12 atoms, 4 bands, 667 irreducible k-points): 12 s on 4 vCPUs (AMD EPYC).", "Together these used 12 vCPU-minutes."]}}